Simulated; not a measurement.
{"formula": "GdCrOSe2", "space_group": "C2/m", "property": "orbital make-up of the electronic states", "method": {"name": "r²SCAN, with Löwdin's projections of the states", "program": "our DFT code", "known_error": "In our tests on 61 crystals, our DFT code and VASP agreed within 0.05 eV on a centre and 1 point on a share nine times in ten, but another choice of orbitals often changes a share by 10 to 60% of itself, and typically moves a centre by 0.1 eV, or by 0.3 for an early metal's d and 0.7 for a metal's p."}, "notes": ["Our DFT code projects the states on free atoms' orbitals, made orthogonal by Löwdin's method, and our own script averages over energy, so counts and shares are approximate.", "A shell's centre is the mean energy of the middle 80% of its filled states, over all its element's atoms, and its marks are the means around their 10% and 90% points. Its count includes its share of the bonds, so a formally empty shell has one too.", "What a shell has below the lowest energy that is counted, as in the 2s bands of N, O and F, is left out, so its count can be short.", "r²SCAN puts Gd's filled 4f states about 3 eV too high, and its empty ones too low.", "Energies are from the Fermi level, and states are counted down to −12 eV. A shell may have gaps between its marks, so its centre is a mean and needn't be a level. Weight in a distant band can pull a mark far out, and the centre too.", "Densities of states are of both spins, and are converged to about 5%, except beside narrow peaks and in dips. Those at the Fermi level are averaged over about 0.1 eV, so beside a steep edge they take in its tail.", "The rest of the states lies in shells that aren't named, such as most elements' outer s, or in no orbital, as between the atoms. Most metals' empty p shells aren't projected on, so their neighbours' counts and shares take in part of that weight.", "The d shell of Gd is wide enough to take in part of the neighbours' states, so its weight in the filled states and at the Fermi level can be too high.", "These states are calculated without spin–orbit coupling, which would split Gd 4f and Se 4p.", "The remaining notes are on the crystal's structure and ground state.", "r²SCAN can give a metal moments that are too large, or that the real one lacks, and can choose the wrong order."], "caution": "The crystal's structure or ground state is in some doubt; see the notes after the results.", "structure": {"cell": {"a": 11.612, "b": 3.782, "c": 8.149, "beta": 91.19}, "sites": [["Gd", "4i", 0.2278, 0, 0.3087], ["Cr", "2a", 0, 0, 0], ["Cr", "2d", 0, 0.5, 0.5], ["O", "4i", 0.3334, 0, 0.5581], ["Se", "4i", 0.05, 0, 0.7004], ["Se", "4i", 0.3573, 0, 0.9681]], "relaxed_in": "r²SCAN", "starting_structure": "a guess, made by putting other elements into another crystal's structure, and relaxing or resizing it with learned potentials"}, "values": {"filled_shells": {"Gd 5d": {"electrons_per_atom": 1.3, "centre_eV": -4.36, "lower_mark_eV": -6.1, "upper_mark_eV": -1.9}, "Gd 4f": {"electrons_per_atom": 7.1, "centre_eV": -5.5, "lower_mark_eV": -5.8, "upper_mark_eV": -5.1}, "Cr 3d": {"electrons_per_atom": 4.5, "centre_eV": -2.91, "lower_mark_eV": -5.3, "upper_mark_eV": -1.6}, "O 2p": {"electrons_per_atom": 4.9, "centre_eV": -4.86, "lower_mark_eV": -6.2, "upper_mark_eV": -2.8}, "Se 4p": {"electrons_per_atom": 4.6, "centre_eV": -3.53, "lower_mark_eV": -5.7, "upper_mark_eV": -1.6}}, "states_at_the_fermi_level_per_eV_per_atom": 0.051, "mean_states_per_eV_per_atom_in_ranges_from_the_fermi_level": {"−1.5 to 0 eV": 0.18, "−0.3 to 0 eV": 0.023, "0 to 0.3 eV": 0.1, "0 to 1.5 eV": 0.34}, "shares_at_the_fermi_level_percent": {"Cr 3d": 61, "Se 4p": 23, "Gd 5d": 4, "Gd 4f": 1, "O 2p": 1, "the rest": 11}, "states_at_the_fermi_level_per_eV_per_atom_of_its_element": {"Gd 5d": 0.011, "Gd 4f": 0.003, "Cr 3d": 0.15, "O 2p": 0.001, "Se 4p": 0.029}}, "ground_state": {"method": "r²SCAN", "program": "our DFT code", "energy_above_hull_meV_per_atom": 9, "magnetic_order": "antiferromagnetic"}, "notes_on_the_results": {"notes": ["Within 1.5 eV of the Fermi level the density of states, per eV and atom and averaged over about 0.1 eV, is highest (2.05) at the upper end of that range. Within 1.5 eV of the Fermi level it is lowest (0.027) at −0.15 eV.", "The remaining notes are on the crystal's structure and ground state.", "The ground state's bands, in r²SCAN, touch or overlap only slightly, and that functional can close a real gap."]}, "run_times": {"this_property": ["Our DFT code, r²SCAN single point with density of states (20 atoms, 135 k-points, 816-point k-mesh for the density of states, spin-polarised): 88 s on 16 vCPUs (AMD EPYC)."]}}